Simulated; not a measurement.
{"material": "Cmcm ScSi(010) on C2/m Ga₂O₃(100)", "family": "metals on semiconductors and insulators", "design": {"substrate": "Ga2O3", "film": "ScSi", "fit": 1}, "method": "One abrupt interface between two stoichiometric slabs in vacuum, at 0 K, with the film strained to the substrate. Indices are on the axes of each space group's standard setting. Each crystal was relaxed beforehand in r²SCAN+rVV10 in VASP. The learned potential PET-MAD ranked its faces and endings, and with D3 chose the arrangement, and but for magnetic metals and some other magnets set the film's thinning and inner displacements and each slab's far face, which DFT holds as they are. r²SCAN+rVV10 in our DFT code (PAW, 480 eV, dipole correction) relaxed up to 6 Å on each side of the interface, and the same atoms of each slab alone, for up to three pairs of endings. The values are those of the pair with the highest work of separation less the cost of its two cuts, which is the potential's less what the bare slabs gain in DFT. Band edges are those of the unstrained bulk crystals in HSE06, plus any spin–orbit shift from r²SCAN in VASP, lined up by the atoms' potentials in each slab's middle, and followed to the interface along any field there.", "check_against_measurements": {"summary": "The barriers were compared with published measurements on 249 pairs, whatever face was measured and with a pair's two barriers related by its measured gap, and were 0.45 eV off for electrons and 0.53 for holes (root mean square), with the largest misses on wide gaps. Their differences between two substrates under one metal beat predicting none, though for electrons only narrowly without the gaps of over 5 eV, but those between two metals on one substrate didn't: they were 0.44 eV off against 0.38, though 70% of those measured at 0.2 eV or more had the right sign. The works were compared with those of 62 pairs, mostly from liquid drops on ceramics or glass and then raised by 28% (the median by which the solid metals' calculated surface energies exceed their liquids' measured surface tensions), and were 0.76 J/m² too high on average, most of all on nitrides, SiC and diamond, and their differences were worse than predicting none (1.04 against 0.54 J/m²). The dipole is unchecked. Where two metals' barriers were calculated to differ by 0.65 eV or more, the measured difference was typically a third of that, so a ranking of metals is the calculation's, and may not hold in real contacts. The 25 electron barriers that were calculated at 0.6 eV or less, with 1.5 eV or more for holes, were 0.5 eV too low on average. About a fifth of the library was added after this comparison: most of its magnets, ordered alloys and semimetals, every crystal of over 24 atoms, and those with Pr, Nd or a noble gas. Eleven electron barriers with those metals, seven of them Cr's, were then 0.77 eV off, or 0.43 without Cr on BN, which was 2.2 eV too low. Three more were stopped unfinished.", "properties": {"electron barrier": {"bar": "missed, with an error in a change of substrate of 0.63 eV, against a bar of 0.40 and 1.31 for predicting no change", "least_change_taken_as_resolved": "0.65 eV"}, "hole barrier": {"bar": "missed, with an error in a change of substrate of 0.80 eV, against a bar of 0.40 and 1.71 for predicting no change", "least_change_taken_as_resolved": "0.8 eV"}}, "failed": {"a barrier's change between two metals on one substrate": "an error of 0.44 eV, against a bar of 0.40 and 0.38 for predicting no change", "work of separation": "an error in a change of 1.04 J/m², against a bar of 0.45 and 0.54 for predicting no change"}}, "known_limit": "Against measurements of liquid metals on crystals with a gap, this method's works of separation did worse than predicting no change. They are those of ideal, clean faces, and can be many times the measured ones, above all on diamond, SiC and nitrides. Our DFT code often warns that a k-mesh, which is shifted off Γ, lacks the crystal's symmetry. For 107 bulk crystals with that warning, the HSE06 gaps were within 0.1 eV of VASP's. Its effect on the slabs is untested.", "warnings": ["Nothing tests how far the two crystals would react in time, or whether this interface could be grown. Other faces, endings or oxygen contents can give very different values."], "caution": "Some of these results are doubtful; see the notes after them.", "substrate": {"formula": "Ga2O3", "space_group": "C2/m", "lattice_lengths_A": [12.235, 3.04, 5.807], "face": "(100)", "cells_in_the_ending": 1, "outer_planes_before_relaxing": "GaO₂, Ga at 1.0 Å, O₂ at 2.1 Å", "on_the_relaxed_bare_face": "each element's outermost atom lies at a depth of 0.0 Å for O and 0.3 Å for Ga", "hse06_gap_eV": 4.17, "r2scan_rvv10_gap_without_spin_orbit_coupling_eV": 2.97, "spin_orbit_coupling_included": true, "bare_ionisation_energy_eV": 8.14, "bare_electron_affinity_eV": 3.97}, "film": {"formula": "ScSi", "space_group": "Cmcm", "lattice_lengths_A": [3.986, 9.885, 3.663], "face": "(010)", "cells_in_the_ending": 1, "outer_planes_before_relaxing": "Sc, Si at 0.6 Å, Si at 2.2 Å, Sc at 2.8 Å", "on_the_relaxed_bare_face": "each element's outermost atom lies at a depth of 0.0 Å for Sc and 0.5 Å for Si", "note": "The lattice lengths are the unstrained crystal's, and the bare levels the strained film's.", "bare_work_function_eV": 2.62}, "fit": "5 cells of ScSi(010) on 4 of Ga₂O₃(100), with [20-1] along [021], in 70.6 Å² and 220 atoms; the film is strained by +1.1% and −4.3% in the plane and +1.0% along its normal", "values": {"electron_barrier_eV": -0.09, "hole_barrier_eV": 4.26, "work_of_separation_J_per_m2": 1.26, "shortest_distance_across_A": 2.15, "interface_dipole_eV": -1.26}, "standard_errors": {"electron_barrier_eV": 0.2, "hole_barrier_eV": 0.2, "interface_dipole_eV": 0.2}, "definitions": {"electron_barrier_eV": "The substrate's conduction edge less the Fermi level.", "hole_barrier_eV": "The Fermi level less the substrate's valence edge.", "work_of_separation_J_per_m2": "The energy to part the interface into two relaxed slabs, with the film still strained.", "shortest_distance_across_A": "The shortest distance between an atom of the substrate and one of the film.", "interface_dipole_eV": "How far joining raises the film's levels against the substrate's, from where a common vacuum level puts them.", "standard_errors": "Rough allowances for tied endings, a field in a slab, charge in r²SCAN's bands or a semimetal's gap on the k-mesh. They aren't statistical, and leave out the method's own error."}, "search": ["the learned potential PET-MAD, with D3's dispersion, relaxed 32 placings, and has a work of separation of 1.57 J/m² for this one", "Ga₂O₃ ends, before relaxing and in one cell of its face, in GaO₂, Ga at 1.0 Å, O₂ at 2.1 Å", "ScSi ends, before relaxing and in one cell of its face, in Sc, Si at 0.6 Å, Si at 2.2 Å, Sc at 2.8 Å"], "other_endings": [], "bonding": "shortest distance across 2.15 Å (Sc–O, the film's atom first); contacts within 1.17 times their covalent radii and 0.7 Å of both atoms' shortest: Sc–O 8.5 per nm² at 2.15–2.74 Å, Sc–Ga 1.4 per nm² at 2.80 Å", "structure": {"cell_A": [[6.079, 5.807, 0.0], [-6.079, 5.807, 0.0], [0.0, 0.0, 50.4]], "symbols": "O O Ga Ga O O Ga Ga O O O O Ga Ga O O Ga Ga O O O O Ga Ga O O Ga Ga O O O O Ga Ga O O Ga Ga O O O O Ga Ga O O Ga Ga O O O O Ga Ga O O Ga Ga O O O O Ga Ga O O Ga Ga O O O O Ga Ga O O Ga Ga O O O O Ga Ga O O Ga Ga O O O O Ga Ga O O Ga Ga O O O O Ga Ga O O Ga Ga O O O O Ga Ga O O Ga Ga O O O O Ga Ga O O Ga Ga O O O O Ga Ga O O Ga Ga O O O O Ga Ga O O Ga Ga O O O O Ga Ga O O Ga Ga O O Sc Si Si Sc Sc Si Si Sc Sc Si Si Sc Sc Si Si Sc Sc Si Si Sc Sc Si Si Sc Sc Si Si Sc Sc Si Si Sc Sc Si Si Sc Sc Si Si Sc Sc Si Si Sc Sc Si Si Sc Sc Si Si Sc Sc Si Si Sc Sc Si Si Sc", "substrate_atoms": 160, "positions_from_the_learned_potential_A": [[-1.52, 7.03, 6.8], [4.56, 4.52, 6.82], [3.04, 5.78, 7.08], [-1.52, 8.67, 7.68], [-3.04, 8.66, 8.74], [-3.04, 5.8, 8.97], [4.56, 5.77, 9.98], [-0.0, 8.76, 10.69], [-1.52, 9.96, 10.83], [-1.52, 7.38, 10.9], [-3.04, 8.56, 12.71], [-0.0, 5.95, 12.8], [-1.52, 7.16, 12.88], [3.04, 4.34, 13.69], [-1.52, 10.11, 14.73], [-1.52, 7.29, 14.81], [-3.04, 7.25, 15.85], [4.56, 4.43, 16.66], [3.04, 5.64, 16.74], [3.04, 3.03, 16.83], [-1.52, 10.01, 18.66], [-1.52, 7.41, 18.74], [-3.04, 8.62, 18.82], [4.56, 5.8, 19.63], [3.04, 5.76, 20.67], [3.04, 2.94, 20.75], [-1.52, 8.71, 21.79], [-0.0, 5.89, 22.6], [-1.52, 7.1, 22.68], [4.56, 4.49, 22.77], [3.05, 5.67, 24.64], [-0.02, 8.92, 24.68], [-1.53, 10.12, 24.75], [-3.1, 7.26, 25.48], [-1.53, 7.23, 26.46], [4.54, 4.48, 26.78], [3.02, 4.42, 27.8], [-1.49, 7.29, 28.3], [-2.85, 8.63, 28.82], [-2.83, 5.97, 28.69], [-4.56, 7.03, 6.8], [1.52, 4.52, 6.82], [-0.0, 5.78, 7.08], [1.52, 2.87, 7.68], [-0.0, 2.85, 8.74], [-0.0, 11.61, 8.97], [1.52, 5.77, 9.98], [3.04, 2.96, 10.69], [1.52, 4.15, 10.83], [1.52, 1.57, 10.9], [0.0, 2.75, 12.71], [-3.04, 5.95, 12.8], [-4.56, 7.16, 12.88], [0.0, 4.34, 13.69], [1.52, 4.3, 14.73], [1.52, 1.48, 14.81], [0.0, 1.44, 15.85], [1.52, 4.43, 16.66], [0.0, 5.64, 16.74], [-0.0, 3.03, 16.83], [1.52, 4.21, 18.66], [1.52, 1.6, 18.74], [0.0, 2.81, 18.82], [1.52, 5.8, 19.63], [-0.0, 5.76, 20.67], [-0.0, 2.94, 20.75], [1.52, 2.9, 21.79], [-3.04, 5.89, 22.6], [-4.56, 7.1, 22.68], [1.52, 4.49, 22.77], [-0.0, 5.62, 24.6], [3.03, 3.09, 24.72], [1.51, 4.27, 24.75], [-0.04, 1.45, 25.67], [-4.53, 7.22, 26.67], [1.54, 4.38, 26.74], [0.05, 4.28, 27.81], [-4.41, 7.14, 28.57], [0.37, 2.75, 28.86], [-5.46, 5.55, 29.0], [1.52, 7.03, 6.8], [-4.56, 4.52, 6.82], [-0.0, 11.58, 7.08], [1.52, 8.67, 7.68], [-0.0, 8.66, 8.74], [-0.0, 5.8, 8.97], [-4.56, 5.77, 9.98], [-3.04, 2.96, 10.69], [1.52, 9.96, 10.83], [1.52, 7.38, 10.9], [-0.0, 8.56, 12.71], [3.04, 5.95, 12.8], [1.52, 7.16, 12.88], [0.0, 10.15, 13.69], [1.52, 10.11, 14.73], [1.52, 7.29, 14.81], [-0.0, 7.25, 15.85], [-4.56, 4.43, 16.66], [0.0, 11.45, 16.74], [-0.0, 8.84, 16.83], [1.52, 10.01, 18.66], [1.52, 7.41, 18.74], [0.0, 8.62, 18.82], [-4.56, 5.8, 19.63], [-0.0, 11.56, 20.67], [-0.0, 8.75, 20.75], [1.52, 8.71, 21.79], [3.04, 5.89, 22.6], [1.52, 7.1, 22.68], [-4.56, 4.49, 22.77], [-0.03, 11.51, 24.66], [-3.01, 3.05, 24.73], [1.53, 10.08, 24.71], [-0.02, 7.27, 25.39], [1.47, 7.19, 26.48], [-4.54, 4.42, 26.62], [0.04, 10.19, 27.68], [1.36, 7.3, 28.32], [-0.06, 8.54, 28.55], [-0.13, 5.92, 28.78], [4.56, 7.03, 6.8], [-1.52, 4.52, 6.82], [-3.04, 5.78, 7.08], [-1.52, 2.87, 7.68], [3.04, 8.66, 8.74], [3.04, 5.8, 8.97], [-1.52, 5.77, 9.98], [-0.0, 2.96, 10.69], [-1.52, 4.15, 10.83], [-1.52, 1.57, 10.9], [3.04, 8.56, 12.71], [-0.0, 0.14, 12.8], [4.56, 7.16, 12.88], [-3.04, 4.34, 13.69], [-1.52, 4.3, 14.73], [-1.52, 1.48, 14.81], [3.04, 7.25, 15.85], [-1.52, 4.43, 16.66], [-3.04, 5.64, 16.74], [-3.04, 3.03, 16.83], [-1.52, 4.21, 18.66], [-1.52, 1.6, 18.74], [3.04, 8.62, 18.82], [-1.52, 5.8, 19.63], [-3.04, 5.76, 20.67], [-3.04, 2.94, 20.75], [-1.52, 2.9, 21.79], [-0.0, 0.08, 22.6], [4.56, 7.1, 22.68], [-1.52, 4.49, 22.77], [-3.03, 5.64, 24.61], [0.01, 3.03, 24.77], [-1.5, 4.24, 24.74], [3.09, 7.26, 25.58], [4.53, 7.24, 26.79], [-1.46, 4.3, 26.76], [-3.04, 4.39, 27.66], [4.29, 7.4, 28.79], [2.72, 8.65, 28.65], [2.68, 5.97, 28.85], [1.86, 8.4, 43.6], [-0.57, 9.56, 43.08], [0.03, 7.82, 41.51], [-2.4, 8.98, 40.87], [0.03, 7.81, 38.75], [1.25, 10.14, 38.13], [1.86, 8.39, 36.54], [-0.57, 9.56, 35.92], [1.88, 8.41, 33.78], [-0.56, 9.53, 33.17], [0.08, 7.81, 31.61], [-2.43, 8.97, 30.93], [-1.79, 7.23, 43.6], [1.86, 2.59, 43.08], [-3.61, 6.65, 41.51], [0.04, 2.01, 40.87], [-3.61, 6.65, 38.75], [-2.4, 8.98, 38.13], [-1.79, 7.23, 36.54], [1.86, 2.59, 35.92], [-1.8, 7.23, 33.78], [1.84, 2.59, 33.18], [-3.67, 6.7, 31.63], [-0.05, 2.05, 30.88], [-5.44, 6.07, 43.6], [4.29, 7.23, 43.08], [4.9, 5.49, 41.51], [2.47, 6.65, 40.87], [4.9, 5.49, 38.75], [0.03, 2.01, 38.13], [-5.44, 6.07, 36.54], [4.29, 7.23, 35.92], [-5.44, 6.06, 33.8], [4.3, 7.25, 33.16], [4.93, 5.43, 31.68], [2.59, 6.55, 30.97], [3.07, 4.91, 43.6], [0.64, 6.07, 43.08], [1.25, 4.33, 41.51], [-1.18, 5.49, 40.87], [1.25, 4.33, 38.75], [2.47, 6.65, 38.13], [3.07, 4.91, 36.54], [0.64, 6.07, 35.92], [3.09, 4.91, 33.82], [0.65, 6.09, 33.16], [1.24, 4.33, 31.69], [-1.16, 5.53, 30.83], [-0.57, 3.75, 43.6], [-3.0, 4.91, 43.08], [-2.4, 3.17, 41.51], [1.25, 10.14, 40.87], [-2.4, 3.17, 38.75], [-1.18, 5.49, 38.13], [-0.57, 3.75, 36.54], [-3.0, 4.91, 35.92], [-0.6, 3.77, 33.8], [-3.02, 4.93, 33.14], [-2.41, 3.24, 31.61], [1.22, 10.19, 30.75]], "relaxed_positions_A": [[-1.52, 7.03, 6.8], [4.56, 4.52, 6.82], [3.04, 5.78, 7.08], [-1.52, 8.67, 7.68], [-3.04, 8.66, 8.74], [-3.04, 5.8, 8.97], [4.56, 5.77, 9.98], [-0.0, 8.76, 10.69], [-1.52, 9.96, 10.83], [-1.52, 7.38, 10.9], [-3.04, 8.56, 12.71], [0.0, 5.95, 12.8], [-1.52, 7.16, 12.88], [3.04, 4.34, 13.69], [-1.52, 10.11, 14.73], [-1.52, 7.29, 14.81], [-3.04, 7.25, 15.85], [4.56, 4.43, 16.66], [3.04, 5.64, 16.74], [3.04, 3.03, 16.83], [-1.52, 10.01, 18.66], [-1.52, 7.41, 18.74], [-3.04, 8.62, 18.82], [4.56, 5.8, 19.63], [3.04, 5.76, 20.67], [3.04, 2.94, 20.75], [-1.52, 8.71, 21.79], [0.0, 5.89, 22.6], [-1.52, 7.1, 22.68], [4.56, 4.49, 22.77], [3.05, 5.67, 24.6], [-0.01, 8.91, 24.64], [-1.53, 10.12, 24.78], [-3.1, 7.26, 25.51], [-1.53, 7.24, 26.45], [4.55, 4.48, 26.76], [3.03, 4.42, 27.82], [-1.47, 7.31, 28.3], [-2.83, 8.64, 28.83], [-2.8, 5.99, 28.67], [-4.56, 7.03, 6.8], [1.52, 4.52, 6.82], [-0.0, 5.78, 7.08], [1.52, 2.87, 7.68], [-0.0, 2.85, 8.74], [-0.0, 11.61, 8.97], [1.52, 5.77, 9.98], [3.04, 2.96, 10.69], [1.52, 4.15, 10.83], [1.52, 1.57, 10.9], [0.0, 2.75, 12.71], [-3.04, 5.95, 12.8], [-4.56, 7.16, 12.88], [0.0, 4.34, 13.69], [1.52, 4.3, 14.73], [1.52, 1.48, 14.81], [0.0, 1.44, 15.85], [1.52, 4.43, 16.66], [0.0, 5.64, 16.74], [0.0, 3.03, 16.83], [1.52, 4.21, 18.66], [1.52, 1.6, 18.74], [0.0, 2.81, 18.82], [1.52, 5.8, 19.63], [0.0, 5.76, 20.67], [0.0, 2.94, 20.75], [1.52, 2.9, 21.79], [-3.04, 5.89, 22.6], [-4.56, 7.1, 22.68], [1.52, 4.49, 22.77], [-0.0, 5.63, 24.57], [3.04, 3.08, 24.69], [1.52, 4.26, 24.78], [-0.02, 1.44, 25.68], [-4.53, 7.22, 26.69], [1.55, 4.37, 26.73], [0.06, 4.28, 27.82], [-4.4, 7.14, 28.64], [0.37, 2.76, 28.87], [-5.38, 5.48, 29.01], [1.52, 7.03, 6.8], [-4.56, 4.52, 6.82], [-0.0, 11.58, 7.08], [1.52, 8.67, 7.68], [-0.0, 8.66, 8.74], [-0.0, 5.8, 8.97], [-4.56, 5.77, 9.98], [-3.04, 2.96, 10.69], [1.52, 9.96, 10.83], [1.52, 7.38, 10.9], [0.0, 8.56, 12.71], [3.04, 5.95, 12.8], [1.52, 7.16, 12.88], [0.0, 10.15, 13.69], [1.52, 10.11, 14.73], [1.52, 7.29, 14.81], [0.0, 7.25, 15.85], [-4.56, 4.43, 16.66], [0.0, 11.45, 16.74], [0.0, 8.84, 16.83], [1.52, 10.01, 18.66], [1.52, 7.41, 18.74], [0.0, 8.62, 18.82], [-4.56, 5.8, 19.63], [0.0, 11.56, 20.67], [0.0, 8.75, 20.75], [1.52, 8.71, 21.79], [3.04, 5.89, 22.6], [1.52, 7.1, 22.68], [-4.56, 4.49, 22.77], [-0.01, 11.51, 24.63], [-3.01, 3.05, 24.68], [1.54, 10.08, 24.73], [-0.01, 7.27, 25.41], [1.48, 7.17, 26.46], [-4.53, 4.42, 26.61], [0.06, 10.19, 27.68], [1.37, 7.27, 28.31], [-0.03, 8.52, 28.49], [-0.12, 5.92, 28.77], [4.56, 7.03, 6.8], [-1.52, 4.52, 6.82], [-3.04, 5.78, 7.08], [-1.52, 2.87, 7.68], [3.04, 8.66, 8.74], [3.04, 5.8, 8.97], [-1.52, 5.77, 9.98], [-0.0, 2.96, 10.69], [-1.52, 4.15, 10.83], [-1.52, 1.57, 10.9], [3.04, 8.56, 12.71], [0.0, 0.14, 12.8], [4.56, 7.16, 12.88], [-3.04, 4.34, 13.69], [-1.52, 4.3, 14.73], [-1.52, 1.48, 14.81], [3.04, 7.25, 15.85], [-1.52, 4.43, 16.66], [-3.04, 5.64, 16.74], [-3.04, 3.03, 16.83], [-1.52, 4.21, 18.66], [-1.52, 1.6, 18.74], [3.04, 8.62, 18.82], [-1.52, 5.8, 19.63], [-3.04, 5.76, 20.67], [-3.04, 2.94, 20.75], [-1.52, 2.9, 21.79], [0.0, 0.08, 22.6], [4.56, 7.1, 22.68], [-1.52, 4.49, 22.77], [-3.03, 5.66, 24.58], [0.02, 3.03, 24.74], [-1.49, 4.24, 24.78], [3.1, 7.26, 25.57], [4.54, 7.23, 26.74], [-1.46, 4.31, 26.74], [-3.04, 4.39, 27.7], [4.32, 7.35, 28.76], [2.76, 8.6, 28.59], [2.68, 5.96, 28.86], [1.82, 8.43, 43.65], [-0.62, 9.59, 43.14], [-0.01, 7.85, 41.57], [-2.44, 9.01, 40.93], [-0.01, 7.85, 38.8], [1.21, 10.17, 38.19], [1.82, 8.43, 36.6], [-0.62, 9.59, 35.98], [1.83, 8.43, 33.83], [-0.6, 9.56, 33.21], [0.02, 7.84, 31.62], [-2.48, 9.0, 30.97], [-1.83, 7.27, 43.65], [1.82, 2.62, 43.14], [-3.66, 6.69, 41.57], [-0.01, 2.04, 40.93], [-3.66, 6.69, 38.8], [-2.44, 9.01, 38.19], [-1.83, 7.27, 36.6], [1.82, 2.62, 35.98], [-1.84, 7.26, 33.82], [1.79, 2.61, 33.22], [-3.7, 6.71, 31.64], [-0.08, 2.08, 30.93], [-5.48, 6.11, 43.65], [4.25, 7.27, 43.14], [4.85, 5.53, 41.57], [2.42, 6.69, 40.93], [4.85, 5.52, 38.8], [-0.01, 2.04, 38.19], [-5.48, 6.1, 36.6], [4.25, 7.26, 35.98], [-5.48, 6.09, 33.83], [4.26, 7.28, 33.21], [4.87, 5.48, 31.69], [2.53, 6.58, 31.02], [3.03, 4.94, 43.65], [0.6, 6.11, 43.14], [1.21, 4.36, 41.57], [-1.22, 5.52, 40.93], [1.21, 4.36, 38.8], [2.42, 6.69, 38.19], [3.03, 4.94, 36.6], [0.6, 6.1, 35.98], [3.04, 4.93, 33.85], [0.61, 6.12, 33.2], [1.2, 4.36, 31.7], [-1.19, 5.55, 30.85], [-0.62, 3.78, 43.65], [-3.05, 4.94, 43.14], [-2.44, 3.2, 41.57], [1.21, 10.17, 40.93], [-2.44, 3.2, 38.8], [-1.22, 5.52, 38.19], [-0.62, 3.78, 36.6], [-3.05, 4.94, 35.98], [-0.63, 3.8, 33.84], [-3.05, 4.94, 33.18], [-2.46, 3.24, 31.63], [1.15, 10.23, 30.83]], "largest_force_eV_per_A": 0.038}, "notes_on_the_results": {"warnings": ["The Fermi level has reached r²SCAN's own conduction band, whose carriers hold it back, so the barriers are less sure. The edges are read just behind the relaxed atoms.", "A negative barrier's size isn't reliable, since the edges were corrected after the charge had settled, and the k-mesh misses the band's extremum. It means that there is little or no barrier, and that the other is about the gap."]}, "run_times": ["structure search with the learned potential PET-MAD and D3 (220 atoms): 565 s on 16 vCPUs (AMD EPYC).", "r²SCAN+rVV10 potentials and edges of a bulk crystal in our DFT code (10 atoms): 6 s on 16 vCPUs (AMD EPYC).", "HSE06 band edges of a bulk crystal in our DFT code (10 atoms): 10 s on 16 vCPUs (AMD EPYC).", "r²SCAN+rVV10 relaxation of a slab in our DFT code, 2 runs (160 to 220 atoms): 188 to 891 s each on 16 vCPUs (Intel Xeon).", "r²SCAN+rVV10 single point of a slab in our DFT code (220 atoms): 291 s on 60 vCPUs (Intel Xeon).", "r²SCAN+rVV10 single point of a slab in our DFT code (160 atoms): 281 s on 16 vCPUs (Intel Xeon).", "r²SCAN+rVV10 relaxation of a slab in our DFT code (60 atoms): 212 s on 16 vCPUs (Intel Xeon).", "r²SCAN+rVV10 single point of a slab in our DFT code (60 atoms): 128 s on 16 vCPUs (Intel Xeon)."]}